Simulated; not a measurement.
{"property": "energy of slip along a plane", "host": "SiC", "host_structure": "zinc-blende", "slip": "slip by 1/2[1 -1 0] on (1 1 1), in the glide set", "series": ["The slip by 1/2[1 -1 0] on (1 1 1), in the glide set in zinc-blende crystals", "Slip in zinc-blende SiC"], "definition": "It's the generalised stacking-fault energy: the excess over the perfect crystal, for each unit of area, as the crystal above a plane slips on that below. Its highest value is the unstable fault energy, and isn't a dislocation's Peierls barrier. On the straight path the atoms and the cell relax only along the normal. Its second half mirrors its first. On the free path they also relax sideways, at right angles to the vector. No atom relaxes along the vector, and the plane keeps its smallest cell, so a lower route may exist.", "method": "r²SCAN, with plane waves and PAW, in a leaning periodic cell of 18 atoms with no vacuum, and one slip plane in its 23 Å. The learned potential PET-MAD mapped 121 shifts, up to 1.1 Å to either side of the straight path. Its lowest route gave the free path's starts. The plane waves faded out smoothly about a cutoff of 390 eV, with Gaussian smearing of 0.05 eV, and energies are taken to zero width. It was relaxed on 9×9×1 (generalised) k-points, and its energy is on 15×15×1 (generalised). The DFT code's search for lower electronic states ran on each final structure, and included magnetic ones. HSE06, PBEsol and LDA repeated the highest points as single points on r²SCAN's structures, at 390, 390 and 390 eV. The structures were scaled by 1.000 for PBEsol and 0.994 for LDA, which brings the pure host to that functional's own volume. HSE06 took the coarser mesh, and its energies add r²SCAN's change from that to the finer one. There is no spin–orbit coupling, and no vibration or temperature. Neighbours are listed out to 2.30 Å, or to 1.22 times the nearest one's distance if that is more.", "known_errors": "The energy of slip hasn't been checked against measurements. Cells half as long again moved six curves' tops by 0.3% on average. A search on a wider grid, with about four times the points, found no lower unbroken path for any of 20 curves drawn at random.", "doubts": ["Some of these results are doubtful; see the notes after them."], "geometry_r2SCAN": {"vector_in_the_printed_cells_ang": [1.54, -2.668, 0.0], "its_length_ang": 3.08, "gap_between_the_atomic_planes_ang": 0.629}, "straight_path": {"highest_energy_mJ_per_m2": {"r2SCAN": 9350, "HSE06": 9784, "PBEsol": 8792, "LDA": 9104}, "agreement": "The methods agree on the sign. They span 992, or 11% of their mean size.", "its_share_of_the_vector": 0.5, "steepest_slope_r2SCAN_GPa": 114.38, "curve_r2SCAN": {"share_of_the_vector": [0.083, 0.167, 0.25, 0.333, 0.417, 0.5], "energy_mJ_per_m2": [1095, 3787, 6399, 8123, 9053, 9350], "restoring_stress_GPa": [81.98, 113.86, 85.21, 50.91, 23.5, 0.0], "expansion_along_the_normal_ang": [0.04, 0.17, 0.34, 0.49, 0.58, 0.63], "gap_on_the_mesh_eV": [1.09, 0.0, 0.0, 0.0, 0.0, 0.0], "shortest_distance_across_the_plane_ang": ["C–Si 1.71", "C–Si 1.61", "C–Si 1.60", "C–Si 1.61", "C–Si 1.62", "C–Si 1.63"]}, "at_the_highest_point_r2SCAN": {"on_the_coarser_mesh_mJ_per_m2": 9350, "nearest_inequivalent_atoms": [{"element": "C", "height_ang": -3.13, "neighbours_ang": "4 Si at 1.887", "bader_charge_e": -2.86}, {"element": "Si", "height_ang": -2.5, "neighbours_ang": "1 C at 1.818, 3 C at 1.888", "bader_charge_e": 2.92}, {"element": "C", "height_ang": -0.68, "neighbours_ang": "1 Si at 1.627, 1 Si at 1.818", "bader_charge_e": -2.13}, {"element": "Si", "height_ang": 0.68, "neighbours_ang": "1 C at 1.627, 1 C at 1.853", "bader_charge_e": 2.11}, {"element": "C", "height_ang": 2.53, "neighbours_ang": "1 Si at 1.853, 3 Si at 1.889", "bader_charge_e": -2.9}, {"element": "Si", "height_ang": 3.17, "neighbours_ang": "1 C at 1.869, 3 C at 1.889", "bader_charge_e": 2.89}], "cell_ang": [[3.08, 0.0, 0.0], [1.54, 2.668, 0.0], [-0.77, 1.334, 23.264]], "atoms_ang": ["Si 1.540 0.889 0.437", "C 1.540 0.889 2.318", "Si 3.080 1.779 2.952", "C 3.080 1.779 4.833", "Si 1.540 2.668 5.467", "C 1.540 2.668 7.351", "Si 1.540 0.889 7.984", "C 1.540 0.889 9.801", "Si 2.310 3.112 11.164", "C 2.310 3.112 13.016", "Si 2.310 1.334 13.652", "C 2.310 1.334 15.521", "Si 0.770 2.223 16.160", "C 0.770 2.223 18.036", "Si 2.310 3.112 18.673", "C 2.310 3.112 20.552", "Si 2.310 1.334 21.186", "C 2.310 1.334 23.067"]}}, "free_path": {"highest_energy_mJ_per_m2": {"r2SCAN": 3069, "HSE06": 3144, "PBEsol": 2910, "LDA": 3009}, "agreement": "The methods agree on the sign. They span 234, or 8% of their mean size.", "its_share_of_the_vector": 0.25, "curve_r2SCAN": {"share_of_the_vector": [0.083, 0.167, 0.25, 0.333, 0.417, 0.5, 0.583, 0.667, 0.75, 0.833, 0.917], "energy_mJ_per_m2": [951, 2466, 3069, 2462, 960, 16.4, 960, 2462, 3069, 2466, 951], "restoring_stress_GPa": [62.01, 45.58, 0.01, -45.97, -61.32, 0.0, 61.32, 45.97, -0.01, -45.58, -62.01], "expansion_along_the_normal_ang": [0.03, 0.09, 0.12, 0.1, 0.05, 0.02, 0.05, 0.1, 0.12, 0.09, 0.03], "move_to_the_side_ang": [-0.08, -0.26, -0.45, -0.65, -0.81, -0.89, -0.81, -0.65, -0.45, -0.26, -0.08], "gap_on_the_mesh_eV": [1.03, 0.0, 0.0, 0.04, 1.1, 1.91, 1.1, 0.04, 0.0, 0.0, 1.03], "shortest_distance_across_the_plane_ang": ["C–Si 1.75", "C–Si 1.72", "C–Si 1.74", "C–Si 1.72", "C–Si 1.75", "C–Si 1.89", "C–Si 1.75", "C–Si 1.72", "C–Si 1.74", "C–Si 1.72", "C–Si 1.75"]}, "at_the_highest_point_r2SCAN": {"on_the_coarser_mesh_mJ_per_m2": 3068, "nearest_inequivalent_atoms": [{"element": "C", "height_ang": -2.89, "neighbours_ang": "2 Si at 1.885, 2 Si at 1.888", "bader_charge_e": -2.88}, {"element": "Si", "height_ang": -2.26, "neighbours_ang": "1 C at 1.856, 3 C at 1.887", "bader_charge_e": 2.9}, {"element": "C", "height_ang": -0.41, "neighbours_ang": "2 Si at 1.742, 1 Si at 1.856", "bader_charge_e": -2.8}, {"element": "Si", "height_ang": 0.41, "neighbours_ang": "2 C at 1.742, 1 C at 1.861", "bader_charge_e": 2.81}, {"element": "C", "height_ang": 2.27, "neighbours_ang": "1 Si at 1.861, 3 Si at 1.886", "bader_charge_e": -2.91}, {"element": "Si", "height_ang": 2.9, "neighbours_ang": "1 C at 1.877, 3 C at 1.886", "bader_charge_e": 2.9}], "cell_ang": [[3.08, 0.0, 0.0], [1.54, 2.668, 0.0], [-0.008, -0.894, 22.759]], "atoms_ang": ["Si 1.501 0.867 0.403", "C 1.501 0.867 2.285", "Si 3.041 1.756 2.918", "C 3.041 1.756 4.801", "Si 3.041 -0.023 5.433", "C 3.041 -0.023 7.316", "Si 1.499 0.866 7.946", "C 1.492 0.862 9.803", "Si 3.033 0.862 10.617", "C 3.034 0.862 12.478", "Si 1.492 1.751 13.107", "C 1.494 1.752 14.984", "Si 1.494 -0.027 15.620", "C 1.494 -0.027 17.499", "Si 3.034 0.862 18.134", "C 3.033 0.862 20.014", "Si 1.493 1.751 20.647", "C 1.493 1.751 22.529"]}}, "perfect_crystal_r2SCAN": {"space_group": "F-43m (216)", "unstrained_cell_to_which_the_indices_refer": {"a_ang": 4.356, "b_ang": 4.356, "c_ang": 4.356, "alpha": 90.0, "beta": 90.0, "gamma": 90.0}, "bulk_modulus_at_fixed_shape_and_sites_GPa": 227, "unstrained_gap_eV": 1.72, "atoms": [{"element": "Si", "neighbours_ang": "4 C at 1.886", "bader_charge_e": 2.89}, {"element": "C", "neighbours_ang": "4 Si at 1.886", "bader_charge_e": -2.89}]}, "notes_on_the_results": {"doubts": ["In HSE06 the DFT code warned of excitonic_instability and small_band_overlap. That is a numerical caution on a cell with little or no gap, and not a finding."]}, "run_times": ["r²SCAN relaxation of the perfect crystal, in the DFT code (2 atoms): 8 s on 8 vCPUs (AMD EPYC).", "a search of paths of slip on the learned potential PET-MAD (10 atoms): 27 s on 16 vCPUs (AMD EPYC).", "r²SCAN single points of the perfect crystal, in the DFT code (18 atoms): 12 s on 8 vCPUs (AMD EPYC).", "r²SCAN relaxations and single points along a slip, in the DFT code, 3 runs (18 atoms): 32 to 273 s each on 16 vCPUs (AMD EPYC).", "HSE06 single points on r²SCAN's structures, in the DFT code (18 atoms): 824 s on 16 vCPUs (Intel Xeon).", "PBEsol search for the perfect crystal's volume, in the DFT code (2 atoms): 3 s on 8 vCPUs (AMD EPYC).", "PBEsol single points on r²SCAN's structures, in the DFT code (18 atoms): 113 s on 16 vCPUs (Intel Xeon).", "LDA search for the perfect crystal's volume, in the DFT code (2 atoms): 4 s on 8 vCPUs (AMD EPYC).", "LDA single points on r²SCAN's structures, in the DFT code (18 atoms): 41 s on 16 vCPUs (Intel Xeon)."]}